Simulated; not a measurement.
{"material": "I-42m Ag₂BaGeS₄(001) on Pnma Ca₂Sn(100)", "family": "junctions of semiconductors and insulators", "design": {"substrate": "Ca2Sn", "film": "Ag2BaGeS4", "fit": 1}, "method": "One abrupt interface between two stoichiometric slabs in vacuum, at 0 K, with the film strained to the substrate. Indices are on the axes of each space group's standard setting. Each crystal was relaxed beforehand in r²SCAN+rVV10 in VASP. The learned potential PET-MAD ranked its faces and endings, and with D3 chose the arrangement, and but for magnetic metals and some other magnets set the film's thinning and inner displacements and each slab's far face, which DFT holds as they are. r²SCAN+rVV10 in our DFT code (PAW, 480 eV, dipole correction) relaxed up to 6 Å on each side of the interface, and the same atoms of each slab alone, for up to three pairs of endings. The values are those of the pair with the highest work of separation less the cost of its two cuts, which is the potential's less what the bare slabs gain in DFT. Band edges are those of the unstrained bulk crystals in HSE06, plus any spin–orbit shift from r²SCAN in VASP, lined up by the atoms' potentials in each slab's middle, and followed to the interface along any field there.", "check_against_measurements": {"summary": "The valence offsets were compared with published measurements on 103 pairs, whatever face was measured, and the conduction offsets on 40, many of them derived from measured gaps. They were 0.91 and 0.93 eV off (root mean square). Half of the valence offsets were within 0.38 eV, but 19 missed by over 1 eV, and the worst by 3.9 eV. Sorted afterwards, those with a face that is said to be made neutral by a partly filled plane, or with a warning of a field, did no better than predicting no change, and those with a gap of over 6 eV were about 1.2 eV off. The work and the dipole are unchecked. About a fifth of the library was added after this comparison: most of its magnets, ordered alloys and semimetals, every crystal of over 24 atoms, and those with Pr, Nd or a noble gas.", "properties": {"valence offset": {"bar": "missed, with a mean error in a change of 0.92 eV, against a bar of 0.35 and 1.76 for predicting no change", "least_change_taken_as_resolved": "0.95 eV"}, "conduction offset": {"bar": "missed, with a mean error in a change of 0.70 eV, against a bar of 0.35 and 1.42 for predicting no change", "least_change_taken_as_resolved": "0.95 eV"}}}, "known_limit": "Our DFT code often warns that a k-mesh, which is shifted off Γ, lacks the crystal's symmetry. For 107 bulk crystals with that warning, the HSE06 gaps were within 0.1 eV of VASP's. Its effect on the slabs is untested.", "warnings": ["Nothing tests how far the two crystals would react in time, or whether this interface could be grown. Other faces, endings or oxygen contents can give very different values."], "caution": "Some of these results are doubtful; see the notes after them.", "substrate": {"formula": "Ca2Sn", "space_group": "Pnma", "lattice_lengths_A": [7.907, 5.04, 9.531], "face": "(100)", "cells_in_the_ending": 1, "outer_planes_before_relaxing": "Ca, Ca at 1.1 Å, Sn₂ at 1.8 Å, Ca at 2.5 Å", "on_the_relaxed_bare_face": "each element's outermost atom lies at a depth of 0.0 Å for Ca and 1.1 Å for Sn", "hse06_gap_eV": 0.38, "r2scan_rvv10_gap_without_spin_orbit_coupling_eV": 0.31, "spin_orbit_coupling_included": true, "bare_ionisation_energy_eV": 2.44, "bare_electron_affinity_eV": 2.07}, "film": {"formula": "Ag2BaGeS4", "space_group": "I-42m", "lattice_lengths_A": [6.813, 6.813, 8.001], "face": "(001)", "cells_in_the_ending": 1, "outer_planes_before_relaxing": "Ag, S₂ at 0.7 Å, BaGe at 2.0 Å (the cut goes through a plane of Ag₂, and leaves it partly filled, with Ag)", "on_the_relaxed_bare_face": "each element's outermost atom lies at a depth of 0.0 Å for S, 0.2 Å for Ag, 1.2 Å for Ge and 1.4 Å for Ba", "note": "The lattice lengths are the unstrained crystal's, and the bare levels the strained film's.", "hse06_gap_eV": 1.63, "r2scan_rvv10_gap_without_spin_orbit_coupling_eV": 0.98, "spin_orbit_coupling_included": true, "bare_ionisation_energy_eV": 5.38, "bare_electron_affinity_eV": 3.76}, "fit": "2 cells of Ag₂BaGeS₄(001) on 2 of Ca₂Sn(100), with [1-10] along [001], in 96.1 Å² and 168 atoms; the film is strained by +4.6% and −1.1% in the plane and −1.9% along its normal", "values": {"valence_offset_eV": -1.78, "conduction_offset_eV": -0.53, "work_of_separation_J_per_m2": 1.08, "shortest_distance_across_A": 2.55, "interface_dipole_eV": 1.16, "alignment": "a broken gap (type III), with the lower conduction edge in Ag₂BaGeS₄ and the higher valence edge in Ca₂Sn"}, "standard_errors": {"valence_offset_eV": 0.2, "conduction_offset_eV": 0.2, "interface_dipole_eV": 0.2}, "definitions": {"valence_offset_eV": "The film's valence edge less the substrate's.", "conduction_offset_eV": "The film's conduction edge less the substrate's.", "work_of_separation_J_per_m2": "The energy to part the interface into two relaxed slabs, with the film still strained.", "shortest_distance_across_A": "The shortest distance between an atom of the substrate and one of the film.", "interface_dipole_eV": "How far joining raises the film's levels against the substrate's, from where a common vacuum level puts them.", "standard_errors": "Rough allowances for tied endings, a field in a slab, charge in r²SCAN's bands or a semimetal's gap on the k-mesh. They aren't statistical, and leave out the method's own error."}, "search": ["the learned potential PET-MAD, with D3's dispersion, relaxed 32 placings, and has a work of separation of 1.15 J/m² for this one", "Ca₂Sn ends, before relaxing and in one cell of its face, in Ca, Ca at 1.1 Å, Sn₂ at 1.8 Å, Ca at 2.5 Å", "Ag₂BaGeS₄ ends, before relaxing and in one cell of its face, in Ag, S₂ at 0.7 Å, BaGe at 2.0 Å (the cut goes through a plane of Ag₂, and leaves it partly filled, with Ag)"], "other_endings": [], "bonding": "shortest distance across 2.55 Å (Ag–Sn, the film's atom first); contacts within 1.17 times their covalent radii and 0.7 Å of both atoms' shortest: Ag–Sn 3.1 per nm² at 2.55–2.85 Å, S–Ca 5.2 per nm² at 2.75–2.99 Å, Ag–Ca 5.2 per nm² at 3.01–3.49 Å", "structure": {"cell_A": [[0.0, 9.531, 0.0], [-10.081, 0.0, 0.0], [0.0, 0.0, 60.48]], "symbols": "Ca Ca Sn Sn Ca Ca Ca Ca Sn Sn Ca Ca Ca Ca Sn Sn Ca Ca Ca Ca Sn Sn Ca Ca Ca Ca Sn Sn Ca Ca Ca Ca Sn Sn Ca Ca Ca Ca Sn Sn Ca Ca Ca Ca Sn Sn Ca Ca Ca Ca Sn Sn Ca Ca Ca Ca Sn Sn Ca Ca Ca Ca Sn Sn Ca Ca Ca Ca Sn Sn Ca Ca Ag S S Ba Ge S S Ag Ag S S Ba Ge S S Ag Ag S S Ba Ge S S Ag Ag S S Ba Ge S S Ag Ag S S Ba Ge S S Ag Ag S S Ba Ge S S Ag Ag S S Ba Ge S S Ag Ag S S Ba Ge S S Ag Ag S S Ba Ge S S Ag Ag S S Ba Ge S S Ag Ag S S Ba Ge S S Ag Ag S S Ba Ge S S Ag", "substrate_atoms": 72, "positions_from_the_learned_potential_A": [[-3.78, 7.79, 6.83], [-3.78, 4.0, 7.31], [-1.26, 5.95, 7.96], [-3.78, 1.11, 8.38], [-1.26, 9.01, 9.07], [-1.25, 3.03, 9.95], [-3.78, 6.54, 10.42], [-3.78, 0.69, 11.52], [-1.26, 8.49, 12.22], [-3.78, 3.72, 12.23], [-1.26, 5.44, 12.96], [-1.26, 1.75, 14.02], [-3.78, 7.78, 14.38], [-3.78, 4.09, 15.44], [-1.26, 5.81, 16.17], [-3.78, 1.04, 16.18], [-1.26, 8.85, 16.91], [-1.26, 3.01, 17.97], [-3.78, 6.52, 18.33], [-3.78, 0.68, 19.4], [-1.26, 8.49, 20.13], [-3.78, 3.72, 20.13], [-1.26, 5.44, 20.87], [-1.26, 1.75, 21.93], [-3.78, 7.78, 22.29], [-3.78, 4.09, 23.35], [-1.26, 5.81, 24.08], [-3.78, 1.04, 24.09], [-1.27, 8.84, 24.83], [-1.35, 3.12, 26.02], [-3.85, 6.37, 26.43], [-3.77, 0.61, 27.16], [-1.26, 8.42, 28.11], [-3.83, 3.63, 28.46], [-1.1, 5.42, 29.24], [-1.92, 1.38, 30.1], [-8.82, 7.79, 6.83], [-8.82, 4.0, 7.31], [-6.3, 5.95, 7.96], [-8.82, 1.11, 8.38], [-6.3, 9.01, 9.07], [-6.3, 3.03, 9.95], [-8.82, 6.54, 10.42], [-8.82, 0.69, 11.52], [-6.3, 8.49, 12.22], [-8.82, 3.72, 12.23], [-6.3, 5.44, 12.96], [-6.3, 1.75, 14.02], [-8.82, 7.78, 14.38], [-8.82, 4.09, 15.44], [-6.3, 5.81, 16.17], [-8.82, 1.04, 16.18], [-6.3, 8.85, 16.91], [-6.3, 3.01, 17.97], [-8.82, 6.52, 18.33], [-8.82, 0.68, 19.4], [-6.3, 8.49, 20.13], [-8.82, 3.72, 20.13], [-6.3, 5.44, 20.87], [-6.3, 1.75, 21.93], [-8.82, 7.78, 22.29], [-8.82, 4.09, 23.35], [-6.3, 5.81, 24.08], [-8.82, 1.04, 24.09], [-6.3, 8.86, 24.74], [-6.14, 3.05, 25.94], [-8.78, 6.68, 26.28], [-8.87, 0.67, 27.35], [-6.33, 8.44, 27.87], [-8.67, 3.93, 27.5], [-6.56, 5.7, 29.52], [-6.1, 1.55, 29.68], [-6.86, 1.36, 53.55], [-1.21, 8.41, 53.65], [-7.46, 8.6, 53.64], [-4.35, 8.49, 52.32], [-9.38, 8.5, 52.51], [-4.41, 5.53, 51.18], [-4.27, 1.92, 51.2], [-6.87, 6.11, 50.44], [-1.82, 6.11, 50.53], [-6.22, 8.51, 49.7], [-2.47, 8.47, 49.7], [-9.38, 8.48, 48.49], [-4.34, 8.49, 48.49], [-4.34, 0.77, 47.23], [-4.34, 6.67, 47.23], [-6.86, 1.34, 46.52], [-6.86, 6.1, 46.52], [-1.18, 8.49, 45.79], [-7.51, 8.48, 45.79], [-4.34, 8.48, 44.56], [-9.38, 8.49, 44.57], [-4.34, 5.54, 43.3], [-4.34, 1.9, 43.31], [-6.86, 6.1, 42.59], [-6.86, 1.34, 42.59], [-6.22, 8.49, 41.86], [-2.47, 8.48, 41.87], [-9.38, 8.48, 40.64], [-4.34, 8.49, 40.64], [-4.34, 0.77, 39.38], [-4.34, 6.67, 39.38], [-6.86, 1.34, 38.66], [-6.86, 6.1, 38.67], [-1.18, 8.49, 37.94], [-7.51, 8.48, 37.94], [-4.34, 8.48, 36.71], [-9.38, 8.49, 36.72], [-4.36, 5.56, 35.47], [-4.33, 1.92, 35.41], [-6.86, 6.08, 34.78], [-6.86, 1.33, 34.73], [-6.26, 8.48, 33.88], [-2.5, 8.45, 33.85], [-9.43, 8.32, 32.86], [-4.4, 8.43, 32.64], [-4.25, 0.88, 31.55], [-4.45, 6.61, 31.35], [-9.07, 2.67, 29.69], [-1.82, 6.12, 53.55], [-6.26, 3.65, 53.65], [-2.42, 3.83, 53.64], [-9.39, 3.72, 52.32], [-4.34, 3.73, 52.51], [-9.45, 0.77, 51.18], [-9.31, 6.68, 51.2], [-1.83, 1.34, 50.44], [-6.86, 1.34, 50.53], [-1.18, 3.74, 49.7], [-7.51, 3.71, 49.7], [-4.34, 3.72, 48.49], [-9.38, 3.72, 48.49], [-9.38, 5.54, 47.23], [-9.38, 1.9, 47.23], [-1.82, 6.1, 46.52], [-1.82, 1.34, 46.52], [-6.22, 3.72, 45.79], [-2.47, 3.72, 45.79], [-9.38, 3.72, 44.56], [-4.34, 3.72, 44.57], [-9.38, 0.77, 43.3], [-9.38, 6.67, 43.31], [-1.82, 1.34, 42.59], [-1.82, 6.1, 42.59], [-1.18, 3.72, 41.86], [-7.51, 3.72, 41.87], [-4.34, 3.72, 40.64], [-9.38, 3.72, 40.64], [-9.38, 5.54, 39.38], [-9.38, 1.9, 39.38], [-1.82, 6.1, 38.66], [-1.82, 1.34, 38.67], [-6.22, 3.72, 37.94], [-2.47, 3.72, 37.94], [-9.38, 3.72, 36.71], [-4.34, 3.72, 36.72], [-9.41, 0.74, 35.39], [-9.36, 6.64, 35.47], [-1.83, 1.32, 34.81], [-1.84, 6.18, 34.85], [-1.18, 3.83, 34.0], [-7.48, 3.7, 33.86], [-4.22, 3.82, 32.88], [-9.41, 3.76, 32.74], [-9.28, 5.5, 31.34], [-9.69, 1.71, 31.78], [-3.82, 7.84, 29.12]], "relaxed_positions_A": [[-3.78, 7.79, 6.83], [-3.78, 4.0, 7.31], [-1.26, 5.95, 7.96], [-3.78, 1.11, 8.38], [-1.26, 9.01, 9.07], [-1.25, 3.03, 9.95], [-3.78, 6.54, 10.42], [-3.78, 0.69, 11.52], [-1.26, 8.49, 12.22], [-3.78, 3.72, 12.23], [-1.26, 5.44, 12.96], [-1.26, 1.75, 14.02], [-3.78, 7.78, 14.38], [-3.78, 4.09, 15.44], [-1.26, 5.81, 16.17], [-3.78, 1.04, 16.18], [-1.26, 8.85, 16.91], [-1.26, 3.01, 17.97], [-3.78, 6.52, 18.33], [-3.78, 0.68, 19.4], [-1.26, 8.49, 20.13], [-3.78, 3.72, 20.13], [-1.26, 5.44, 20.87], [-1.26, 1.75, 21.93], [-3.78, 7.78, 22.29], [-3.78, 4.09, 23.35], [-1.26, 5.81, 24.08], [-3.78, 1.04, 24.09], [-1.26, 8.85, 24.83], [-1.29, 3.1, 25.97], [-3.86, 6.36, 26.39], [-3.77, 0.63, 27.16], [-1.25, 8.43, 28.11], [-3.83, 3.66, 28.55], [-1.1, 5.45, 29.23], [-1.92, 1.37, 30.07], [-8.82, 7.79, 6.83], [-8.82, 4.0, 7.31], [-6.3, 5.95, 7.96], [-8.82, 1.11, 8.38], [-6.3, 9.01, 9.07], [-6.3, 3.03, 9.95], [-8.82, 6.54, 10.42], [-8.82, 0.69, 11.52], [-6.3, 8.49, 12.22], [-8.82, 3.72, 12.23], [-6.3, 5.44, 12.96], [-6.3, 1.75, 14.02], [-8.82, 7.78, 14.38], [-8.82, 4.09, 15.44], [-6.3, 5.81, 16.17], [-8.82, 1.04, 16.18], [-6.3, 8.85, 16.91], [-6.3, 3.01, 17.97], [-8.82, 6.52, 18.33], [-8.82, 0.68, 19.4], [-6.3, 8.49, 20.13], [-8.82, 3.72, 20.13], [-6.3, 5.44, 20.87], [-6.3, 1.75, 21.93], [-8.82, 7.78, 22.29], [-8.82, 4.09, 23.35], [-6.3, 5.81, 24.08], [-8.82, 1.04, 24.09], [-6.31, 8.85, 24.76], [-6.19, 3.02, 25.87], [-8.78, 6.67, 26.28], [-8.88, 0.7, 27.36], [-6.35, 8.47, 27.93], [-8.65, 3.92, 27.57], [-6.54, 5.71, 29.48], [-6.11, 1.6, 29.65], [-6.86, 1.35, 53.52], [-1.22, 8.41, 53.63], [-7.47, 8.59, 53.62], [-4.35, 8.48, 52.29], [-9.38, 8.49, 52.48], [-4.41, 5.53, 51.15], [-4.28, 1.91, 51.17], [-6.87, 6.1, 50.42], [-1.82, 6.1, 50.5], [-6.22, 8.5, 49.68], [-2.47, 8.46, 49.68], [-9.38, 8.48, 48.46], [-4.34, 8.48, 48.47], [-4.34, 0.76, 47.2], [-4.34, 6.66, 47.21], [-6.86, 1.33, 46.49], [-6.86, 6.1, 46.49], [-1.18, 8.48, 45.77], [-7.51, 8.48, 45.77], [-4.34, 8.48, 44.54], [-9.38, 8.48, 44.54], [-4.34, 5.53, 43.28], [-4.34, 1.89, 43.28], [-6.86, 6.1, 42.56], [-6.86, 1.33, 42.57], [-6.22, 8.48, 41.84], [-2.47, 8.48, 41.84], [-9.38, 8.48, 40.61], [-4.34, 8.48, 40.62], [-4.34, 0.76, 39.35], [-4.34, 6.66, 39.36], [-6.86, 1.33, 38.64], [-6.86, 6.1, 38.64], [-1.18, 8.48, 37.91], [-7.51, 8.48, 37.92], [-4.34, 8.48, 36.69], [-9.38, 8.48, 36.69], [-4.38, 5.55, 35.46], [-4.34, 1.91, 35.41], [-6.87, 6.08, 34.74], [-6.85, 1.31, 34.66], [-6.25, 8.47, 33.9], [-2.5, 8.47, 33.89], [-9.39, 8.32, 32.8], [-4.38, 8.42, 32.62], [-4.25, 0.87, 31.55], [-4.38, 6.59, 31.36], [-9.04, 2.68, 29.75], [-1.82, 6.12, 53.52], [-6.26, 3.64, 53.63], [-2.43, 3.83, 53.62], [-9.39, 3.71, 52.29], [-4.34, 3.73, 52.48], [-9.45, 0.76, 51.15], [-9.32, 6.67, 51.17], [-1.83, 1.34, 50.42], [-6.86, 1.34, 50.5], [-1.18, 3.74, 49.68], [-7.51, 3.7, 49.68], [-4.34, 3.71, 48.46], [-9.38, 3.71, 48.47], [-9.38, 5.53, 47.2], [-9.38, 1.89, 47.21], [-1.82, 6.1, 46.49], [-1.82, 1.33, 46.49], [-6.22, 3.72, 45.77], [-2.47, 3.71, 45.77], [-9.38, 3.71, 44.54], [-4.34, 3.71, 44.54], [-9.38, 0.76, 43.28], [-9.38, 6.66, 43.28], [-1.82, 1.33, 42.56], [-1.82, 6.1, 42.57], [-1.18, 3.72, 41.84], [-7.51, 3.71, 41.84], [-4.34, 3.71, 40.61], [-9.38, 3.71, 40.62], [-9.38, 5.53, 39.35], [-9.38, 1.89, 39.36], [-1.82, 6.1, 38.64], [-1.82, 1.33, 38.64], [-6.22, 3.72, 37.91], [-2.47, 3.71, 37.92], [-9.38, 3.71, 36.69], [-4.34, 3.71, 36.69], [-9.4, 0.74, 35.39], [-9.36, 6.64, 35.46], [-1.82, 1.32, 34.77], [-1.85, 6.19, 34.75], [-1.21, 3.82, 34.07], [-7.51, 3.69, 33.91], [-4.22, 3.82, 32.83], [-9.45, 3.75, 32.79], [-9.33, 5.48, 31.41], [-9.76, 1.73, 31.84], [-3.82, 7.85, 29.09]], "largest_force_eV_per_A": 0.029}, "notes_on_the_results": {"warnings": ["The slab of Ag₂BaGeS₄ carries a field, by which its levels are put 0.19 eV lower at the interface than in its middle. The values are less sure for that.", "Ag₂BaGeS₄'s bare levels, and so the dipole, are those of its partly filled plane, and may be far from a real surface's. So may the line-up, where the crystals hardly bond.", "In r²SCAN's narrower gaps the two crystals' bands overlap, so charge that passes between them may make the offsets too small.", "The joined cell has rearranged, moving an atom of Ag in Ag₂BaGeS₄ by 4.2 Å, and another search could end elsewhere.", "The crystals have begun to react or mix, and the values include that. These atoms have lost at least half of their shortest bonds to their own crystal, and are bonded to the other: 1 Ag of Ag₂BaGeS₄ (from S to Sn)."]}, "run_times": ["structure search with the learned potential PET-MAD and D3 (168 atoms): 296 s on 16 vCPUs (AMD EPYC).", "r²SCAN+rVV10 potentials and edges of a bulk crystal in our DFT code, 2 runs (8 to 12 atoms): 5 to 7 s each on 16 vCPUs (AMD EPYC).", "HSE06 band edges of a bulk crystal in our DFT code, 2 runs (8 to 12 atoms): 12 to 13 s each on 16 vCPUs (AMD EPYC).", "r²SCAN+rVV10 relaxation of a slab in our DFT code, 3 runs (72 to 168 atoms): 35 to 836 s each on 16 vCPUs (AMD EPYC).", "r²SCAN+rVV10 single point of a slab in our DFT code, 3 runs (72 to 168 atoms): 34 to 242 s each on 16 vCPUs (AMD EPYC, Intel Xeon)."]}